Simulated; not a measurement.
{"property": "nucleation of a metal on a surface: a small cluster, flat against heaped", "metal": "Mo", "atoms": 3, "substrate": "bare TiC(100)", "series": ["Mo clusters on bare TiC(100), by the number of atoms", "Clusters of 3 atoms on bare TiC(100), by the metal", "Clusters of 3 Mo atoms, by the substrate"], "slab": "The slab was cut from the bulk crystal, with 4 atomic layers. The lowest 2 are held at the bulk's places. Its cell has 104 atoms. ", "method": "Plane-wave PAW DFT, with a dipole correction, a 3×3 k-mesh and 0.15 eV of Gaussian smearing, from which the energies are extrapolated to none. r²SCAN+rVV10 (cutoff 450 eV) chose the structures. RPBE (420 eV) and PBEsol (420 eV) relaxed those again wherever they give a value, with no wider search. All are on r²SCAN+rVV10's lattice. In the DFT code each final energy had a search for lower electronic states with collinear spins, which doesn't try every magnetic order. There is no spin–orbit, zero-point or thermal term, and no vibrations were calculated. The free atom is in each method's lowest state, which needn't be the real atom's.", "search": "The learned potentials PET-MAD-S v1.6.0 and PET-OMat-S v1.0.0 (with D3) and a third one relaxed 370 random, grown and altered starts, and any that split or came within 4.3 Å of its periodic image was dropped. r²SCAN+rVV10 at 450 eV on a 2×2 k-mesh shifted off Γ began to relax 13 of their low structures, and went on with 2, of which 2 had the full settings. A potential also chose some of the relaxations' steps, but every structure here ends on DFT's own forces (at most 0.06 eV/Å, or 0.08 in the other relaxed methods).", "definitions": "A cluster is heaped if an atom sits on top of others, or stands over 1.2 Å above one and clearly further from the slab, so an upright one counts. Any other is called flat, and can be tilted, puckered or even three-dimensional. Either may be a saddle. One under which a bond of the slab has parted counts apart, as reacted. Reactions, alloying and defects weren't searched for. But for their difference, the energies are of the lower of flat and heaped, and a positive binding is a gain.", "known_errors": "This method missed our own marks against measurements. In r²SCAN+rVV10, dimers' binding on metals had a median error of 47% (0.09 eV; always guessing the measured median gives 34%), too strong in 6 of 14, with the right sign in 10 of 11 changes over 0.1 eV. Lone atoms' binding, nearly all on metals, had a median error of 26% (0.53 eV; always guessing the measured median gives 15%), too strong in 21 of 26, with the right sign in 48 of 62 changes over 0.1 eV. Whether the flat cluster of six is the lower gave the observed wetting in 50 of 59 pairs, and wrongly said 'wets' in 9 and 'does not wet' in 0, while guessing that metals alone are wetted gets 50. No nitride, silica or passivated face was among these. A search of twice the effort from another seed, on 25 random pairs of this sort, ended over 0.1 eV lower for 8 of 129 structures and as much higher for 1 (by at most 1.2 eV, or 11% of that one's binding against free atoms). It found 6 forms that the first hadn't, and missed 3. With a denser mesh (and a metal one layer thicker) or a wider sheet, the binding per atom of 12 clusters of four against free atoms moved by at most 0.09 eV (2%). Heaped less flat moved by at most 0.11 eV (10% of its mean size), but for one case whose new search missed the lowest heap, by 2.0 eV.", "doubts": ["Some of these results are doubtful; see the notes after them."], "energies_eV": {"binding per atom, against lone adatoms": {"r²SCAN+rVV10": 0.68, "RPBE": 0.72, "PBEsol": 0.78}, "binding of the last atom, against a lone adatom": {"r²SCAN+rVV10": 1.3, "RPBE": 1.26, "PBEsol": 1.38}, "energy per atom over the bulk metal": {"r²SCAN+rVV10": 2.0, "RPBE": 1.78, "PBEsol": 1.9}, "binding per atom, against free atoms": {"r²SCAN+rVV10": 3.99, "RPBE": 3.88, "PBEsol": 5.22}}, "agreement_on_the_sign": {"binding per atom, against lone adatoms": "all 3 methods agree"}, "forms_not_found": {"heaped": "The potentials' search gave no heaped structure, so DFT tried none."}, "reacted_over_the_lowest_intact_in_r²SCAN+rVV10_eV": -0.22, "structures_in_r²SCAN+rVV10": {"surface_cell_ang": [[11.02, 0.0], [0.0, 11.02]], "flat": {"shape": "planar", "raised_atoms": 0, "distances_between_neighbours_ang": [2.19, 2.7, 2.73], "each_atom's_nearest_in_the_slab_ang": ["C 2.00", "C 2.00", "C 2.04, C 2.10, Ti 2.32"], "heights_over_the_clean_slab's_highest_atom_but_H_ang": [2.0, 2.0, 1.74], "largest_move_of_a_slab_atom_but_H_ang": 0.37, "bader_charge_e": 1.09, "atoms'_Hirshfeld_moments_muB": [0.0, 0.0, 0.0], "moment_of_the_cell_muB": 0.0, "work_function_eV": 3.5, "binding_within_the_cluster_lifted_off_and_frozen_eV": 3.74, "binding_of_that_frozen_cluster_to_the_slab_eV": 8.22, "distance_to_its_periodic_image_ang": 8.4, "atoms_from_its_middle_ang": ["Mo -1.36 -0.08 0.09", "Mo 0.46 -1.30 0.09", "Mo 0.90 1.38 -0.17"], "nearest_slab_atoms_ang": ["C 0.74 -1.68 -1.86", "C -1.83 0.03 -1.85", "C -0.02 2.56 -1.56", "C 2.38 0.97 -1.60", "Ti 0.25 0.37 -2.16", "Ti 2.09 3.12 -2.05", "Ti -1.44 -2.16 -1.98", "Ti 2.91 -1.26 -1.99", "Ti -2.30 2.20 -1.98", "Ti 1.17 -3.83 -2.03", "Ti -3.99 -0.40 -2.03"]}, "reacted": {"shape": "planar", "distances_between_neighbours_ang": [2.35, 2.35, 2.82], "each_atom's_nearest_in_the_slab_ang": ["C 2.00, C 2.01", "C 2.00, C 2.01", "C 2.06"], "heights_over_the_clean_slab's_highest_atom_but_H_ang": [1.93, 1.93, 2.06], "slab_bonds_parted": {"C–Ti": 2}, "largest_move_of_a_slab_atom_but_H_ang": 1.5, "bader_charge_e": 1.45, "atoms'_Hirshfeld_moments_muB": [0.4, 0.4, 0.3], "moment_of_the_cell_muB": 1.1, "work_function_eV": 3.81, "distance_to_its_periodic_image_ang": 8.3, "atoms_from_its_middle_ang": ["Mo -0.89 1.26 -0.04", "Mo -0.33 -1.51 -0.04", "Mo 1.22 0.24 0.09"], "nearest_slab_atoms_ang": ["C -1.89 -0.38 -0.59", "C 0.07 -2.22 -1.88", "C -0.79 2.08 -1.87", "C 1.77 0.35 -1.89", "Ti -0.29 -0.06 -2.17", "Ti -2.98 1.71 -2.04", "Ti -2.10 -2.72 -2.04", "Ti 2.24 -1.82 -2.06", "Ti 1.37 2.54 -2.06"]}}, "lone_adatom": {"binding_against_the_free_atom_eV": {"r²SCAN+rVV10": 3.3, "RPBE": 3.16, "PBEsol": 4.44}, "in_r²SCAN+rVV10": {"each_atom's_nearest_in_the_slab_ang": ["C 1.94, C 1.94"], "heights_over_the_clean_slab's_highest_atom_but_H_ang": [1.61], "largest_move_of_a_slab_atom_but_H_ang": 0.33, "bader_charge_e": 0.59, "atoms'_Hirshfeld_moments_muB": [0.0], "moment_of_the_cell_muB": 0.0, "work_function_eV": 3.85}}, "free_atom's_unpaired_electrons": {"r²SCAN+rVV10": 6.0, "RPBE": 6.0, "PBEsol": 6.0}, "bulk_metal_cohesive_energy_eV": {"r²SCAN+rVV10": 5.99, "RPBE": 5.65, "PBEsol": 7.12}, "clean_slab_in_r²SCAN+rVV10": {"work_function_eV": 4.5}, "other_runs": "Those of the lone adatom, the clean slab and the other references are in this pair's record of two atoms, and each smaller cluster's in its own.", "notes_on_the_results": {"doubts": ["With 3 Mo a reacted structure lies lower in r²SCAN+rVV10, so the intact ones that the energies use are only metastable."]}, "run_times": ["relaxations with a learned potential, and not DFT, 3 runs (107 atoms): 1 to 20 s each on one shared H100.", "search for a cluster's structures on the learned potential PET-MAD-S v1.6.0 (107 atoms): 767 s on 8 vCPUs (AMD EPYC).", "search for a cluster's structures on the learned potential PET-OMat-S v1.0.0 (107 atoms): 409 s on 8 vCPUs (AMD EPYC).", "r²SCAN+rVV10 points of a first look at a cluster, in the DFT code, 7 runs (107 atoms): 96 to 253 s each on 16 vCPUs (AMD EPYC, Intel Xeon).", "r²SCAN+rVV10 points of a first look at a cluster (first steps chosen on PET-MAD-S v1.6.0, corrected to them), in the DFT code, 4 runs (107 atoms): 144 to 345 s each on 16 vCPUs (AMD EPYC, Intel Xeon).", "r²SCAN+rVV10 points of a first look at a cluster (first steps chosen on PET-OMat-S v1.0.0, corrected to them), in the DFT code, 2 runs (107 atoms): 221 to 451 s each on 16 vCPUs (Intel Xeon).", "r²SCAN+rVV10 points that relax a cluster (first steps chosen on PET-MAD-S v1.6.0, corrected to them), in the DFT code (107 atoms): 121 s on 8 vCPUs (AMD EPYC).", "r²SCAN+rVV10 points that relax a cluster (first steps chosen on PET-MAD-S v1.6.0, corrected to them), in the DFT code (107 atoms): 377 s on 16 vCPUs (AMD EPYC).", "r²SCAN+rVV10 points that relax a cluster, with the search for lower states (first steps chosen on PET-MAD-S v1.6.0, corrected to them), in the DFT code, 2 runs (107 atoms): 448 to 842 s each on 32 vCPUs (AMD EPYC, Intel Xeon).", "RPBE points that relax a cluster, with the search for lower states (first steps chosen on PET-MAD-S v1.6.0, corrected to them), in the DFT code (107 atoms): 252 s on 32 vCPUs (Intel Xeon).", "PBEsol points that relax a cluster, with the search for lower states (first steps chosen on PET-MAD-S v1.6.0, corrected to them), in the DFT code (107 atoms): 164 s on 32 vCPUs (AMD EPYC).", "r²SCAN+rVV10 single points of a cluster lifted off its slab, with the search for lower states, in the DFT code (3 atoms): 246 s on 8 vCPUs (Intel Xeon)."]}